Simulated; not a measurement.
{"series": "Adsorption of AlMe2Cl on F-ended (0001) faces of semiconductors", "what_changes": "the compound", "about": "These values are gathered from the members' own records, and the series may have further members that aren't given here. A pair of members is compared in the methods that have both. The methods disagree on it if two put it in opposite orders, each by more than any stated margin, and it's otherwise too close to tell if one is within that margin. Signs are counted likewise. A percentage is null where the mean size is within the margin. Agreement between methods doesn't show that they're right.", "quantities": [{"quantity": "adsorption energy, in eV", "methods_and_checks": ["Plane-wave PAW DFT, with one adsorbate in a periodic slab's cell. A learned potential proposed the poses, r²SCAN+rVV10 relaxed the best, and the other functionals took its lowest structure, which they relaxed again on metals and left as it was elsewhere, so another form may be lower in them. Each value is for the lowest structure found in which the adsorbate stays whole, counted from the clean slab and the free adsorbate, and is negative for binding. A member that reacted in every start, or in effect in its lowest structure, is missing. Reactions weren't searched for and no barrier was calculated, so a member with no remark on a lower product may be only metastable too. Members can also differ in their cell, as each one's coverage shows, and unlike surfaces in their slab's thickness and in how fully they're ended."], "members": [{"member": "AlN(0001), with three F for every four top Al atoms", "note": "1.0 per nm²; Al bonded to the surface's F at 1.77 Å, with 5 Al–F bonds of the slab opened; counted from the monomer, though its vapour can be largely dimers; the search also met a lower product of a reaction, at -3.95 eV in r²SCAN+rVV10; its class is unchecked against measurements", "r²SCAN+rVV10": -3.38, "rev-vdW-DF2": -2.81, "RPBE-D3": -2.81, "HSE06-D3": -3.51, "ωB97M-V": -3.18}, {"member": "GaN(0001), with three F for every four top Ga atoms", "note": "1.0 per nm²; Al bonded to the surface's F at 1.74 Å, with 7 Ga–F bonds of the slab opened; counted from the monomer, though its vapour can be largely dimers; the search also met a lower product of a reaction, at -4.03 eV in r²SCAN+rVV10; its class is unchecked against measurements", "r²SCAN+rVV10": -3.27, "rev-vdW-DF2": -2.76, "RPBE-D3": -2.74, "HSE06-D3": -3.45, "ωB97M-V": -3.18}, {"member": "fluorinated wurtzite ZnO(0001), with 5.6 bridging F per nm²", "note": "0.9 per nm²; Al bonded to the surface's F at 1.75 Å, with 4 Zn–F bonds of the slab opened; counted from the monomer, though its vapour can be largely dimers; the search also met a lower product of a reaction, at -3.56 eV in r²SCAN+rVV10; its class is unchecked against measurements", "r²SCAN+rVV10": -2.56, "rev-vdW-DF2": -2.19, "RPBE-D3": -2.21, "HSE06-D3": -2.59, "ωB97M-V": -2.49}], "agreement": {"margin": 0.05, "all methods": {"on_each_member's_sign": {"agree": 3, "disagree": 0}, "on_each_pair's_order": {"agree": 2, "disagree": 0, "too_close_to_tell": 1}}, "rev-vdW-DF2 against r²SCAN+rVV10": {"on_each_member's_sign": {"agree": 3, "disagree": 0}, "on_each_pair's_order": {"agree": 2, "disagree": 0, "too_close_to_tell": 1}, "mean_difference": 0.483, "mean_absolute_difference_as_percent_of_the_mean_size": 15.7, "mean_absolute_difference_in_changes_between_members_as_percent_of_their_mean_size": 24.4}, "RPBE-D3 against r²SCAN+rVV10": {"on_each_member's_sign": {"agree": 3, "disagree": 0}, "on_each_pair's_order": {"agree": 3, "disagree": 0}, "mean_difference": 0.483, "mean_absolute_difference_as_percent_of_the_mean_size": 15.7, "mean_absolute_difference_in_changes_between_members_as_percent_of_their_mean_size": 26.8}, "HSE06-D3 against r²SCAN+rVV10": {"on_each_member's_sign": {"agree": 3, "disagree": 0}, "on_each_pair's_order": {"agree": 3, "disagree": 0}, "mean_difference": -0.113, "mean_absolute_difference_as_percent_of_the_mean_size": 3.7, "mean_absolute_difference_in_changes_between_members_as_percent_of_their_mean_size": 18.3}, "ωB97M-V against r²SCAN+rVV10": {"on_each_member's_sign": {"agree": 3, "disagree": 0}, "on_each_pair's_order": {"agree": 2, "disagree": 0, "too_close_to_tell": 1}, "mean_difference": 0.12, "mean_absolute_difference_as_percent_of_the_mean_size": 3.9, "mean_absolute_difference_in_changes_between_members_as_percent_of_their_mean_size": 15.9}}}]}